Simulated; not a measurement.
{"formula": "AgBS2", "space_group": "R3c", "property": "surface energy and band edges", "of": {"face": "(0 0 0 1)", "terminations": ["Ag, with S at 0.18 Å beneath it as cut", "BS, with S at 0.13 Å beneath it as cut"]}, "method": {"name": "r²SCAN on a slab", "program": "dft"}, "notes": ["The slab's two sides differ, so its energy and stress are their means, and any pair of numbers is in the order of the terminations.", "The slab is bare and stoichiometric. A learned potential (PET-OMat) chose its cut.", "The remaining notes are on the crystal's structure and ground state.", "r²SCAN puts Cu's and Ag's filled d levels too high, so such a compound's gap is typically 0.6 to 1.1 eV too narrow, and can close."], "caution": "Some of these results are doubtful; see the notes after them.", "values": {"mean_surface_energy_J_per_m2": null, "ionisation_energy_eV": null, "electron_affinity_eV": null}, "structure": {"cell": {"a": 15.517, "c": 7.322}, "sites": [["Ag", "18b", 0.0131, 0.4686, 0], ["B", "18b", 0.021, 0.1208, 0.6265], ["S", "18b", 0.0429, 0.2461, 0.6417], ["S", "18b", 0.131, 0.0229, 0.1217]], "relaxed_in": "r²SCAN", "starting_structure": "a guess, made by putting other elements into another crystal's structure, and relaxing or resizing it with learned potentials", "slab": {"atoms": 192, "thickness_A": 19.5, "surface_cell": {"a": 15.52, "b": 15.52, "gamma": 60.0}}}, "ground_state": {"method": "r²SCAN", "program": "dft", "energy_above_hull_meV_per_atom": 0, "magnetic_order": "none"}, "notes_on_the_results": {"notes": ["As cut, the slab has an electric field inside, from a polar cut or from charge that passes between its sides, and it wasn't relaxed. Another termination of this face needn't have one. Such a field tilts a slab's levels, and makes its energy depend on its thickness. So its figures are unreliable, and none is given as a value.", "The cut breaks 4.3 Ag–S (2.51 to 2.55 Å) bonds per nm², besides 1.4 Ag–S (3.30 Å) contacts, for the two new faces together.", "The remaining notes are on the crystal's structure and ground state.", "Only estimates put some other structures of this formula higher, so one may still be lower. They rest partly on stored DFT results in the DFT code's r²SCAN+rVV10, shifted by a fit to the scale of the DFT code's r²SCAN, and partly on a structure that a learned potential relaxed, and DFT didn't."], "on_the_method": {"known_error": "None applies, since it gives no value."}}, "run_times": {"this_property": ["The learned potential PET-OMat, first guess at the structure, which DFT may not use (24 atoms): 12 s on 4 vCPUs (Intel Xeon).", "The learned potential PET-OMat, screening and relaxations of candidate slabs, 5 runs (at most 128 atoms): from 1.8 min (1 face) to 5.5 min (13 faces) on 16 vCPUs (AMD EPYC), summing to 15 min.", "r²SCAN single point, 13 runs: from 13 s (24 atoms, 42 k-points) to 5.0 min (120 atoms, 24 k-points, cell with vacuum) on 16 vCPUs (AMD EPYC), summing to 18 min.", "r²SCAN single point, 4 runs: from 19 s (24 atoms, 40 k-points) to 33 s (24 atoms, 36 k-points) on 4 vCPUs (AMD EPYC), summing to 1.8 min.", "r²SCAN relaxation in a fixed cell, 2 runs (6 k-points, cell with vacuum): 39 s (48 atoms, 8 steps) and 47 s (72 atoms, 6 steps) on 16 vCPUs (AMD EPYC).", "r²SCAN single point with band energies (72 atoms, 9 k-points, bands at 17 k-points, cell with vacuum): 79 s on 16 vCPUs (AMD EPYC).", "r²SCAN single point with band energies, 2 runs (24 atoms, bands at 1 k-point): 14 s (3×3×3 k-mesh) and 16 s (28 k-points) on 4 vCPUs (AMD EPYC).", "HSE06 single point with band energies (24 atoms, 28 k-points, bands at 2 k-points): 63 s on 16 vCPUs (AMD EPYC).", "HSE06 single point (48 atoms, 4 k-points, cell with vacuum): 63 s on 16 vCPUs (AMD EPYC).", "Together these used 10 vCPU-hours.", "These runs were for 6 cuts of its faces together."]}}